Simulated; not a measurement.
{"reaction": "Co(CH2CHCH2)(CO)3 + Si2H6 → Co(SiH3)(CO)3 + SiH3CH2CHCH2", "what": "Silylation in the gas: CH2CHCH2 on Co changes places with SiH3 on the Si of Si2H6.", "abbreviations": {"CH2CHCH2": "allyl"}, "about": "One reaction of two uncharged molecules in the gas. The first is a precursor for atomic layer or chemical vapour deposition, a fragment of one or the product of its earlier exchanges, and the other a co-reactant, etchant, by-product or radical that it may meet. Such reactions run where doses overlap, and are only analogues of those on a surface. The reaction was listed by rule, so the same pair may react faster in another way, and its molecules may never have been made. Each is taken as a monomer, though some, such as BH3 and many of Al's, dimerise. Formulas show which atoms are joined, and no multiple bonds.", "method": {"program": "PySCF 2.15.1, in Gaussian basis sets with density fitting. Elements beyond Kr have scalar-relativistic core potentials, and lighter ones no relativity.", "search": "The learned potential OrbMol-v2 searched each molecule's shapes, conformers and spins. It sought the path from random guesses with the bonds half made, and by drawing the free molecules together, and followed each saddle down on both sides. Isomers of one complex are taken to interconvert freely.", "structures": "The lowest few forms of each molecule and the lowest path's saddles were relaxed in ωB97X-D3(BJ), in def2-TZVP with def2-SVP on C and H. So were that path's intermediates, and the reactants' complex and the deepest one where the potential binds them by over 34 kJ/mol, in one whole spin. That functional also gave the harmonic vibrations (by finite differences), the dipoles, the Mayer bond orders and the Hirshfeld charges, whose free atoms are spherical, spin-restricted Hartree–Fock ones.", "energies": "Single points on those structures in def2-TZVPD, with no counterpoise correction. ωB97M-V is the main method, and each molecule has the spin that is lowest in it. Open shells are unrestricted, and so is a singlet saddle, pair's complex or molecule with a partly filled d shell, where ωB97X-D3(BJ) finds that lower. Those states were tested for stability only in that functional, from which the others start. The d⁰ molecules of Cr, Ru and Os were tested too, unless a doubt says otherwise, but are taken as open shells only where all four functionals prefer that by 8 kJ/mol or more, since exact exchange favours it. Other singlet molecules are restricted and untested. r²SCAN has no exact exchange, and usually puts barriers too low. Spin–orbit coupling is left out, but for the levels of free O, OH and halogen atoms, which are from separate first-order PBE0 runs in our DFT code.", "CCSD(T)": "On restricted Hartree–Fock orbitals with a frozen core, in def2-TZVPP, plus MP2's change on going to def2-QZVPP. It isn't extrapolated to a complete basis. Transition metals' outer s and p shells, and the d shells of Ga to Br and In to I, are correlated in these valence bases with no counterpoise correction, which overbinds their saddles and complexes (by up to 26 kJ/mol, or 39%, in a few tests in MP2).", "thermal_terms": "Ideal gases at 1 bar, of rigid rotors with unscaled harmonic vibrations, each in one conformer. The entropy of modes under about 100 cm⁻¹ is damped by Grimme's formula. All the methods share these terms.", "rates": "Transition-state theory from the free reactants over each saddle, with Eckart's tunnelling. That is in series with their meeting, as hard spheres 5 Å across, and with the products' parting, by detailed balance with such a meeting (or for a single product, with its falling apart at kT/h). They're forward rates, in the limit of high pressure, with any complex in a steady state. An error of 10 kJ/mol changes one eightfold at 300 °C. The shared entropies' error can be tenfold too, and isn't in the spread."}, "known_errors": ["Against measurements on small molecules, ωB97M-V missed three of our five marks. Its reaction enthalpies are off by 7 kJ/mol on average (8%) in 27 cases with no transition metal, which passed, and by 20 (24%) in 14 with one, which missed. Its 16 rates of abstraction are off threefold on average, which passed. Its 12 other rates are off twentyfold, and their changes between like cases by 106%, which missed. The worst are its only two of transition metals: Ti(NMe2)4 with NH3 is ten million times too slow, for no known reason, and Fe(CO)4 with H2, which changes spin, 20,000 times too fast. Its 20 activation energies are off by 7 kJ/mol (42%), which missed. In that order CCSD(T), which lacks that Ti case, is off by 6%, 16%, elevenfold, eightfold and 21%. Four more cases have no calculated rate. Nearly all the rates are of silanes and germanes, and none is of Mo, W, Ru, Rh or Ir, nor of an exchange between centres, a silylation, an addition to an oxo or a transfer of O.", "In 47 random cases with a rate, most of them small, a separate search from other random starts gave one over ten times higher in 1 (2%), by 300,000 times, and over ten times lower in 2.", "DFT refines only the potential's lowest saddle for a stage, unless that fails. "], "molecules": {"Co(CH2CHCH2)(CO)3": {"spin": "singlet", "reacting_bonds": ["Co–C 1.99 Å, order 0.48; summed over that group's 3 donor atoms, 1.93"], "charges_e": ["Co -0.02"], "dipole_D": 1.75, "symmetry_number": 1}, "Si2H6": {"spin": "singlet", "reacting_bonds": ["Si–Si 2.33 Å, order 0.95"], "charges_e": ["Si +0.20"], "dipole_D": 0.0, "symmetry_number": 6}, "Co(SiH3)(CO)3": {"spin": "singlet", "reacting_bonds": ["Co–Si 2.32 Å, order 0.73"], "charges_e": ["Co -0.08"], "dipole_D": 1.09, "symmetry_number": 2}, "SiH3CH2CHCH2": {"spin": "singlet", "reacting_bonds": ["Si–C 1.88 Å, order 1.03"], "charges_e": ["Si +0.31"], "dipole_D": 0.57, "symmetry_number": 1}}, "reaction_enthalpy_at_298_K_kJ_mol": {"ωB97M-V": 30.4, "PW6B95-D3(BJ)": 29.6, "PBE0-D3(BJ)": 35.1, "r²SCAN-D4": 58.8, "CCSD(T)": 67.2, "range": "37.6 kJ/mol, 85% of their mean size", "signs": "agree"}, "of_which_zero_point_kJ_mol": -1.6, "reaction_entropy_at_298_K_J_mol_K": 47.1, "ωB97M-V_reaction_free_energy_at_1_bar_kJ_mol": {"100 °C": 13.2, "200 °C": 9.2, "300 °C": 5.4, "400 °C": 1.7}, "paths": [{"whole_spin": "singlet", "tries": 176, "path": "The lowest found. A lower one may exist.", "stages": [{"imaginary_mode_cm-1": "272i", "enthalpy_over_the_free_reactants_at_298_K_kJ_mol": {"ωB97M-V": 76.1, "PW6B95-D3(BJ)": 80.2, "PBE0-D3(BJ)": 79.5, "r²SCAN-D4": 87.0, "range": "10.9 kJ/mol, 14% of their mean size", "signs": "agree"}, "of_which_zero_point_kJ_mol": 7.3, "entropy_at_298_K_J_mol_K": -170.5, "parting": ["Co–C 2.22 Å, order 0.36; summed over that group's 3 donor atoms, 0.39", "Si–Si 3.31 Å, order 0.05"], "forming": ["Co–Si 2.31 Å, order 0.79", "Si–C 2.09 Å, order 0.66"], "other_bonds_between_the_two": ["Co–Si 2.42 Å, order 0.46", "C–Si 2.61 Å, order 0.14"], "charge_on_the_first_reactants_atoms_e": 0.03, "structure_Å": "Co 0.00 0.00 0.00; C -0.06 -2.21 -0.17; H 0.97 -1.94 -0.40; H 0.06 -2.98 0.61; C -0.71 -2.76 -1.41; H -0.56 -2.17 -2.32; C -1.41 -3.89 -1.48; H -1.83 -4.23 -2.43; H -1.59 -4.52 -0.60; C 1.47 0.44 -0.99; O 2.36 0.83 -1.58; C -1.27 0.28 -1.27; O -2.07 0.49 -2.05; C -0.54 1.28 1.06; O -0.92 2.14 1.71; Si 1.50 -0.19 1.75; H 0.94 0.11 3.09; H 1.99 -1.59 1.77; H 2.68 0.70 1.58; Si -1.49 -1.49 1.18; H -2.26 -2.75 0.96; H -0.88 -1.60 2.53; H -2.60 -0.49 1.24"}], "lowest_complexes_found": [{"what": "the products' complex", "enthalpy_over_the_free_reactants_at_298_K_kJ_mol": {"ωB97M-V": -65.7, "PW6B95-D3(BJ)": -53.7, "PBE0-D3(BJ)": -61.6, "r²SCAN-D4": -59.5, "range": "12.0 kJ/mol, 20% of their mean size", "signs": "agree"}, "entropy_at_298_K_J_mol_K": -172.5, "parting": ["Co–C 2.08 Å, order 0.60; summed over that group's 3 donor atoms, 1.16", "Si–Si 4.82 Å, order 0.00"], "forming": ["Co–Si 2.29 Å, order 0.81", "Si–C 1.88 Å, order 1.03"], "other_bonds_between_the_two": ["C–Si 2.62 Å, order 0.13"], "charge_on_the_first_reactants_atoms_e": -0.02}]}], "rates": {"°C": [100, 200, 300, 400], "log10_rate_constant_cm3_per_molecule_and_s": {"ωB97M-V": [-26.0, -23.6, -22.1, -20.9], "PW6B95-D3(BJ)": [-26.6, -24.1, -22.4, -21.2], "PBE0-D3(BJ)": [-26.5, -24.0, -22.4, -21.2], "r²SCAN-D4": [-27.5, -24.8, -23.0, -21.8], "range": [1.5, 1.2, 0.9, 0.9]}, "ωB97M-V_log10_chance_per_collision": [-16.5, -14.2, -12.7, -11.6], "ωB97M-V_limited_at_300_°C_by": "a saddle", "ωB97M-V_tunnelling_factor_at_the_highest_saddle": [1.0, 1.0, 1.0, 1.0]}, "doubts": ["Some of these results are doubtful; see the notes after them."], "notes_on_the_results": {"doubts": ["CCSD(T) is unsure for Co(CH2CHCH2)(CO)3, whose T1 diagnostic is 0.052.", "CCSD(T) is unsure for Co(SiH3)(CO)3, whose T1 diagnostic is 0.052.", "On the potential the singlet saddle's descent towards the reactants stops in a strained form, about 21 kJ/mol over them. The way between the two wasn't sought, so the barrier may be higher."]}, "run_times": ["search over shapes, conformers and spins, with the learned potential OrbMol-v2, 4 runs (8 to 15 atoms): 16 to 78 s each on 4 vCPUs (AMD EPYC, Intel Xeon).", "ωB97X-D3(BJ) relaxations and vibrations, and single points in four functionals, in PySCF, 2 runs (11 to 15 atoms): 1,455 to 2,497 s each on 8 vCPUs (AMD EPYC).", "ωB97X-D3(BJ) relaxations and vibrations, and single points in four functionals, in PySCF, 2 runs (8 to 12 atoms): 60 to 223 s each on 4 vCPUs (AMD EPYC, Intel Xeon).", "search for a reaction's path, with the learned potential OrbMol-v2, 2 runs (23 atoms): 778 to 1,223 s each on 16 vCPUs (AMD EPYC, Intel Xeon).", "ωB97X-D3(BJ) saddle search and vibrations, and single points in four functionals, in PySCF (23 atoms): 2,759 s on 16 vCPUs (Intel Xeon).", "ωB97X-D3(BJ) relaxation of a complex, its vibrations, and single points in four functionals, in PySCF (23 atoms): 2,709 s on 16 vCPUs (AMD EPYC).", "CCSD(T) in a triple-zeta basis, and MP2 in that and a quadruple-zeta one, in PySCF (15 atoms): 4,518 s on 32 vCPUs (AMD EPYC).", "CCSD(T) in a triple-zeta basis, and MP2 in that and a quadruple-zeta one, in PySCF (8 atoms): 59 s on 4 vCPUs (AMD EPYC).", "CCSD(T) in a triple-zeta basis, and MP2 in that and a quadruple-zeta one, in PySCF (11 atoms): 2,598 s on 16 vCPUs (AMD EPYC).", "CCSD(T) in a triple-zeta basis, and MP2 in that and a quadruple-zeta one, in PySCF (12 atoms): 267 s on 8 vCPUs (AMD EPYC)."]}